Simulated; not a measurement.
{"reaction": "WF6 + CH3OH → W(CH3O)F5 + HF", "what": "Protolysis in the gas: the CH3O of CH3OH takes the place of F on W, and that leaves with its H.", "about": "One reaction of two uncharged molecules in the gas. The first is a precursor for atomic layer or chemical vapour deposition, a fragment of one or the product of its earlier exchanges, and the other a co-reactant, etchant, by-product or radical that it may meet. Such reactions run where doses overlap, and are only analogues of those on a surface. The reaction was listed by rule, so the same pair may react faster in another way, and its molecules may never have been made. Each is taken as a monomer, though some, such as BH3 and many of Al's, dimerise. Formulas show which atoms are joined, and no multiple bonds.", "method": {"program": "PySCF 2.15.1, in Gaussian basis sets with density fitting. Elements beyond Kr have scalar-relativistic core potentials, and lighter ones no relativity.", "search": "The learned potential OrbMol-v2 searched each molecule's shapes, conformers and spins. It sought the path from random guesses with the bonds half made, and by drawing the free molecules together, and followed each saddle down on both sides. Isomers of one complex are taken to interconvert freely.", "structures": "The lowest few forms of each molecule and the lowest path's saddles were relaxed in ωB97X-D3(BJ), in def2-TZVP with def2-SVP on C and H. So were that path's intermediates, and the reactants' complex and the deepest one where the potential binds them by over 34 kJ/mol, in one whole spin. That functional also gave the harmonic vibrations (by finite differences), the dipoles, the Mayer bond orders and the Hirshfeld charges, whose free atoms are spherical, spin-restricted Hartree–Fock ones.", "energies": "Single points on those structures in def2-TZVPD, with no counterpoise correction. ωB97M-V is the main method, and each molecule has the spin that is lowest in it. Open shells are unrestricted, and so is a singlet saddle, pair's complex or molecule with a partly filled d shell, where ωB97X-D3(BJ) finds that lower. Those states were tested for stability only in that functional, from which the others start. The d⁰ molecules of Cr, Ru and Os were tested too, unless a doubt says otherwise, but are taken as open shells only where all four functionals prefer that by 8 kJ/mol or more, since exact exchange favours it. Other singlet molecules are restricted and untested. r²SCAN has no exact exchange, and usually puts barriers too low. Spin–orbit coupling is left out, but for the levels of free O, OH and halogen atoms, which are from separate first-order PBE0 runs in our DFT code.", "CCSD(T)": "On restricted Hartree–Fock orbitals with a frozen core, in def2-TZVPP, plus MP2's change on going to def2-QZVPP. It isn't extrapolated to a complete basis. Transition metals' outer s and p shells, and the d shells of Ga to Br and In to I, are correlated in these valence bases with no counterpoise correction, which overbinds their saddles and complexes (by up to 26 kJ/mol, or 39%, in a few tests in MP2).", "thermal_terms": "Ideal gases at 1 bar, of rigid rotors with unscaled harmonic vibrations, each in one conformer. The entropy of modes under about 100 cm⁻¹ is damped by Grimme's formula. All the methods share these terms.", "rates": "Transition-state theory from the free reactants over each saddle, with Eckart's tunnelling. That is in series with their meeting, as hard spheres 5 Å across, and with the products' parting, by detailed balance with such a meeting (or for a single product, with its falling apart at kT/h). They're forward rates, in the limit of high pressure, with any complex in a steady state. An error of 10 kJ/mol changes one eightfold at 300 °C. The shared entropies' error can be tenfold too, and isn't in the spread."}, "known_errors": ["Against measurements on small molecules, ωB97M-V missed three of our five marks. Its reaction enthalpies are off by 7 kJ/mol on average (8%) in 27 cases with no transition metal, which passed, and by 20 (24%) in 14 with one, which missed. Its 16 rates of abstraction are off threefold on average, which passed. Its 12 other rates are off twentyfold, and their changes between like cases by 106%, which missed. The worst are its only two of transition metals: Ti(NMe2)4 with NH3 is ten million times too slow, for no known reason, and Fe(CO)4 with H2, which changes spin, 20,000 times too fast. Its 20 activation energies are off by 7 kJ/mol (42%), which missed. In that order CCSD(T), which lacks that Ti case, is off by 6%, 16%, elevenfold, eightfold and 21%. Four more cases have no calculated rate. Nearly all the rates are of silanes and germanes, and none is of Mo, W, Ru, Rh or Ir, nor of an exchange between centres, a silylation, an addition to an oxo or a transfer of O.", "In 47 random cases with a rate, most of them small, a separate search from other random starts gave one over ten times higher in 1 (2%), by 300,000 times, and over ten times lower in 2.", "DFT refines only the potential's lowest saddle for a stage, unless that fails. "], "molecules": {"WF6": {"spin": "singlet", "reacting_bonds": ["W–F 1.84 Å, order 1.09"], "charges_e": ["W +0.99"], "dipole_D": 0.0, "symmetry_number": 24}, "CH3OH": {"spin": "singlet", "reacting_bonds": ["H–O 0.96 Å, order 0.98"], "dipole_D": 1.78, "symmetry_number": 1}, "W(CH3O)F5": {"spin": "singlet", "reacting_bonds": ["W–O 1.81 Å, order 1.31"], "charges_e": ["W +0.94"], "dipole_D": 4.65, "symmetry_number": 1}, "HF": {"spin": "singlet", "reacting_bonds": ["H–F 0.93 Å, order 0.97"], "dipole_D": 1.9, "symmetry_number": 1}}, "reaction_enthalpy_at_298_K_kJ_mol": {"ωB97M-V": -15.7, "PW6B95-D3(BJ)": -22.9, "PBE0-D3(BJ)": -21.0, "r²SCAN-D4": -14.5, "CCSD(T)": -27.5, "range": "13.0 kJ/mol, 64% of their mean size", "signs": "agree"}, "of_which_zero_point_kJ_mol": -5.7, "reaction_entropy_at_298_K_J_mol_K": 6.4, "ωB97M-V_reaction_free_energy_at_1_bar_kJ_mol": {"100 °C": -17.5, "200 °C": -17.4, "300 °C": -17.3, "400 °C": -17.3}, "paths": [{"whole_spin": "singlet", "tries": 192, "path": "The lowest found. A lower one may exist.", "stages": [{"saddle_between": "the reactants' complex and the products' complex, by descents in DFT", "imaginary_mode_cm-1": "322i", "enthalpy_over_the_free_reactants_at_298_K_kJ_mol": {"ωB97M-V": 53.2, "PW6B95-D3(BJ)": 52.5, "PBE0-D3(BJ)": 52.5, "r²SCAN-D4": 41.7, "CCSD(T)": 48.2, "range": "11.5 kJ/mol, 23% of their mean size", "signs": "agree"}, "of_which_zero_point_kJ_mol": -0.4, "entropy_at_298_K_J_mol_K": -149.3, "parting": ["W–F 2.25 Å, order 0.43", "H–O 1.30 Å, order 0.32"], "forming": ["W–O 2.00 Å, order 0.84", "H–F 1.06 Å, order 0.62"], "charge_on_the_first_reactants_atoms_e": -0.11, "structure_Å": "W 0.00 0.00 0.00; F 1.28 0.20 1.35; F -0.71 1.69 0.15; F -0.85 -0.57 1.54; F -1.61 -0.62 -0.66; F -0.13 0.39 -2.21; F 0.75 -1.58 -0.54; C 2.39 1.95 -0.41; H 2.98 1.54 0.42; H 3.05 2.26 -1.23; H 1.80 2.81 -0.05; O 1.52 0.94 -0.91; H 0.80 0.86 -1.98"}]}], "rates": {"°C": [100, 200, 300, 400], "log10_rate_constant_cm3_per_molecule_and_s": {"ωB97M-V": [-21.7, -20.0, -18.9, -18.1], "PW6B95-D3(BJ)": [-21.6, -20.0, -18.9, -18.1], "PBE0-D3(BJ)": [-21.6, -20.0, -18.9, -18.1], "r²SCAN-D4": [-20.1, -18.8, -17.9, -17.2], "CCSD(T)": [-21.0, -19.5, -18.5, -17.7], "range": [1.6, 1.2, 1.0, 0.9]}, "ωB97M-V_log10_chance_per_collision": [-12.3, -10.7, -9.6, -8.9], "ωB97M-V_limited_at_300_°C_by": "a saddle", "ωB97M-V_tunnelling_factor_at_the_highest_saddle": [1.1, 1.0, 1.0, 1.0]}, "run_times": ["search over shapes, conformers and spins, with the learned potential OrbMol-v2, 4 runs (2 to 11 atoms): 12 to 41 s each on 4 vCPUs (AMD EPYC, Intel Xeon).", "ωB97X-D3(BJ) relaxations and vibrations, and single points in four functionals, in PySCF, 2 runs (7 to 11 atoms): 278 to 694 s each on 8 vCPUs (AMD EPYC).", "ωB97X-D3(BJ) relaxations and vibrations, and single points in four functionals, in PySCF, 2 runs (2 to 6 atoms): 10 to 31 s each on 4 vCPUs (AMD EPYC).", "search for a reaction's path, with the learned potential OrbMol-v2, 2 runs (13 atoms): 209 to 456 s each on 16 vCPUs (AMD EPYC, Intel Xeon).", "ωB97X-D3(BJ) saddle search and vibrations, and single points in four functionals, in PySCF (13 atoms): 2,772 s on 8 vCPUs (AMD EPYC).", "CCSD(T) in a triple-zeta basis, and MP2 in that and a quadruple-zeta one, in PySCF (13 atoms): 5,578 s on 32 vCPUs (AMD EPYC).", "CCSD(T) in a triple-zeta basis, and MP2 in that and a quadruple-zeta one, in PySCF, 2 runs (7 to 11 atoms): 630 to 2,371 s each on 16 vCPUs (AMD EPYC, Intel Xeon).", "CCSD(T) in a triple-zeta basis, and MP2 in that and a quadruple-zeta one, in PySCF, 2 runs (2 to 6 atoms): 4 to 21 s each on 4 vCPUs (AMD EPYC)."]}